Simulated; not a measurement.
{"formula": "Sc3Rh2Si2", "space_group": "Pbcm", "property": "orbital make-up of the electronic states", "method": {"name": "r²SCAN, with Löwdin's projections of the states", "program": "our DFT code", "known_error": "In our tests on 61 crystals, our DFT code and VASP agreed within 0.05 eV on a centre and 1 point on a share nine times in ten, but another choice of orbitals often changes a share by 10 to 60% of itself, and typically moves a centre by 0.1 eV, or by 0.3 for an early metal's d and 0.7 for a metal's p."}, "notes": ["Our DFT code projects the states on free atoms' orbitals, made orthogonal by Löwdin's method, and our own script averages over energy, so counts and shares are approximate.", "A shell's centre is the mean energy of the middle 80% of its filled states, over all its element's atoms, and its marks are the means around their 10% and 90% points. Its count includes its share of the bonds, so a formally empty shell has one too.", "Energies are from the Fermi level, and states are counted down to −12 eV, or −17 for Sc 3d and Si 3p. A shell may have gaps between its marks, so its centre is a mean and needn't be a level. Weight in a distant band can pull a mark far out, and the centre too.", "Densities of states are of both spins, and are converged to about 5%, except beside narrow peaks and in dips. Those at the Fermi level are averaged over about 0.1 eV, so beside a steep edge they take in its tail.", "The rest of the states lies in shells that aren't named, such as most elements' outer s, or in no orbital, as between the atoms. Most metals' empty p shells aren't projected on, so their neighbours' counts and shares take in part of that weight.", "The d shell of Sc is wide enough to take in part of the neighbours' states, so its weight in the filled states and at the Fermi level can be too high."], "caution": "The crystal's structure or ground state is in some doubt; see the notes after the results.", "structure": {"cell": {"a": 5.294, "b": 7.451, "c": 12.471}, "sites": [["Sc", "4d", 0.1247, 0.2396, 0.25], ["Sc", "8e", 0.3566, 0.6014, 0.104], ["Rh", "8e", 0.15, 0.5328, 0.5907], ["Si", "4c", 0.1234, 0.25, 0], ["Si", "4d", 0.3778, 0.8848, 0.25]], "relaxed_in": "r²SCAN", "starting_structure": "a guess, made by putting other elements into another crystal's structure, and relaxing or resizing it with learned potentials"}, "values": {"filled_shells": {"Sc 3d": {"electrons_per_atom": 1.7, "centre_eV": -2.21, "lower_mark_eV": -5.5, "upper_mark_eV": -0.3}, "Rh 4d": {"electrons_per_atom": 8.4, "centre_eV": -3.25, "lower_mark_eV": -5.0, "upper_mark_eV": -1.7}, "Si 3p": {"electrons_per_atom": 3.2, "centre_eV": -3.21, "lower_mark_eV": -5.3, "upper_mark_eV": -0.9}}, "states_at_the_fermi_level_per_eV_per_atom": 0.61, "mean_states_per_eV_per_atom_in_ranges_from_the_fermi_level": {"−1.5 to 0 eV": 0.52, "−0.3 to 0 eV": 0.55, "0 to 0.3 eV": 0.73, "0 to 1.5 eV": 0.82}, "shares_at_the_fermi_level_percent": {"Sc 3d": 57, "Rh 4d": 13, "Si 3p": 12, "the rest": 18}, "states_at_the_fermi_level_per_eV_per_atom_of_its_element": {"Sc 3d": 0.8, "Rh 4d": 0.28, "Si 3p": 0.27}}, "ground_state": {"method": "r²SCAN", "program": "our DFT code", "energy_above_hull_meV_per_atom": 57, "magnetic_order": "ferromagnetic", "kind_of_order_is_decided_in_this_method": false}, "notes_on_the_results": {"notes": ["Within 1.5 eV of the Fermi level the density of states, per eV and atom and averaged over about 0.1 eV, is highest (0.99) at +0.40 eV. Within 1.5 eV of the Fermi level it is lowest (0.33) at −0.60 eV.", "The remaining notes are on the crystal's structure and ground state.", "The magnetic order is undecided, since the lowest states are too close to rank with confidence. DFT often gives a metal weak moments that the real one lacks, so this one's may not be real."]}, "run_times": {"this_property": ["Our DFT code, r²SCAN single point with density of states (28 atoms, 105 k-points, 702-point k-mesh for the density of states, spin-polarised): 5.0 min on 16 vCPUs (Intel Xeon)."]}}